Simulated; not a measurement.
{"material": "Fm-3m DyH₂(110) on Fd-3m Lu₂Ti₂O₇(110)", "family": "metals on semiconductors and insulators", "design": {"substrate": "Lu2Ti2O7", "film": "DyH2", "fit": 1}, "method": "One abrupt interface between two stoichiometric slabs in vacuum, at 0 K, with the film strained to the substrate. Indices are on the axes of each space group's standard setting. Each crystal was relaxed beforehand in r²SCAN+rVV10 in VASP. The learned potential PET-MAD ranked its faces and endings, and with D3 chose the arrangement, and but for magnetic metals and some other magnets set the film's thinning and inner displacements and each slab's far face, which DFT holds as they are. r²SCAN+rVV10 in our DFT code (PAW, 480 eV, dipole correction) relaxed up to 6 Å on each side of the interface, and the same atoms of each slab alone, for up to three pairs of endings. The values are those of the pair with the highest work of separation less the cost of its two cuts, which is the potential's less what the bare slabs gain in DFT. Band edges are those of the unstrained bulk crystals in HSE06, plus any spin–orbit shift from r²SCAN in VASP, lined up by the atoms' potentials in each slab's middle, and followed to the interface along any field there.", "check_against_measurements": {"summary": "The barriers were compared with published measurements on 249 pairs, whatever face was measured and with a pair's two barriers related by its measured gap, and were 0.45 eV off for electrons and 0.53 for holes (root mean square), with the largest misses on wide gaps. Their differences between two substrates under one metal beat predicting none, though for electrons only narrowly without the gaps of over 5 eV, but those between two metals on one substrate didn't: they were 0.44 eV off against 0.38, though 70% of those measured at 0.2 eV or more had the right sign. The works were compared with those of 62 pairs, mostly from liquid drops on ceramics or glass and then raised by 28% (the median by which the solid metals' calculated surface energies exceed their liquids' measured surface tensions), and were 0.76 J/m² too high on average, most of all on nitrides, SiC and diamond, and their differences were worse than predicting none (1.04 against 0.54 J/m²). The dipole is unchecked. Where two metals' barriers were calculated to differ by 0.65 eV or more, the measured difference was typically a third of that, so a ranking of metals is the calculation's, and may not hold in real contacts. The 25 electron barriers that were calculated at 0.6 eV or less, with 1.5 eV or more for holes, were 0.5 eV too low on average. About a fifth of the library was added after this comparison: most of its magnets, ordered alloys and semimetals, every crystal of over 24 atoms, and those with Pr, Nd or a noble gas. Eleven electron barriers with those metals, seven of them Cr's, were then 0.77 eV off, or 0.43 without Cr on BN, which was 2.2 eV too low. Three more were stopped unfinished.", "properties": {"electron barrier": {"bar": "missed, with an error in a change of substrate of 0.63 eV, against a bar of 0.40 and 1.31 for predicting no change", "least_change_taken_as_resolved": "0.65 eV"}, "hole barrier": {"bar": "missed, with an error in a change of substrate of 0.80 eV, against a bar of 0.40 and 1.71 for predicting no change", "least_change_taken_as_resolved": "0.8 eV"}}, "failed": {"a barrier's change between two metals on one substrate": "an error of 0.44 eV, against a bar of 0.40 and 0.38 for predicting no change", "work of separation": "an error in a change of 1.04 J/m², against a bar of 0.45 and 0.54 for predicting no change"}}, "known_limit": "Against measurements of liquid metals on crystals with a gap, this method's works of separation did worse than predicting no change. They are those of ideal, clean faces, and can be many times the measured ones, above all on diamond, SiC and nitrides. Where our DFT code holds a lanthanide's 4f shell in the core, it uses pslibrary's PAW files with an added f projector. That projector was set by agreement with VASP, so a repeat in VASP isn't wholly independent.", "warnings": ["The 4f electrons of Dy and Lu are held in the core, as for a trivalent atom, by pslibrary's PAW files with an added f projector that was set by agreement with VASP.", "Nothing tests how far the two crystals would react in time, or whether this interface could be grown. Other faces, endings or oxygen contents can give very different values."], "caution": "Some of these results are doubtful; see the notes after them.", "substrate": {"formula": "Lu2Ti2O7", "space_group": "Fd-3m", "lattice_lengths_A": [9.937, 9.937, 9.937], "face": "(110)", "cells_in_the_ending": 1, "outer_planes_before_relaxing": "LuTiO₂, O₂ at 0.6 Å, Lu₂Ti₂O₆ at 2.0 Å (the cut goes through a plane of Lu₂Ti₂O₄, and leaves it partly filled, with LuTiO₂)", "on_the_relaxed_bare_face": "each element's outermost atom lies at a depth of 0.0 Å for O, 0.3 Å for Ti and 0.3 Å for Lu", "hse06_gap_eV": 4.27, "r2scan_rvv10_gap_without_spin_orbit_coupling_eV": 3.05, "spin_orbit_coupling_included": true, "bare_ionisation_energy_eV": 7.09, "bare_electron_affinity_eV": 2.82}, "film": {"formula": "DyH2", "space_group": "Fm-3m", "lattice_lengths_A": [5.168, 5.168, 5.168], "face": "(110)", "cells_in_the_ending": 1, "outer_planes_before_relaxing": "DyH₂, DyH₂ at 1.8 Å", "on_the_relaxed_bare_face": "each element's outermost atom lies at a depth of 0.0 Å for H and 0.3 Å for Dy", "note": "The lattice lengths are the unstrained crystal's, and the bare levels the strained film's.", "bare_work_function_eV": 1.76}, "fit": "4 cells of DyH₂(110) on 1 of Lu₂Ti₂O₇(110), with [1-10] along [1-10], in 69.8 Å² and 216 atoms; the film is strained by −3.9% and −3.9% in the plane and +1.7% along its normal", "values": {"electron_barrier_eV": 0.4, "hole_barrier_eV": 3.87, "work_of_separation_J_per_m2": 1.92, "shortest_distance_across_A": 1.95, "interface_dipole_eV": -1.46}, "standard_errors": {"electron_barrier_eV": 0.2, "hole_barrier_eV": 0.2, "interface_dipole_eV": 0.2}, "definitions": {"electron_barrier_eV": "The substrate's conduction edge less the Fermi level.", "hole_barrier_eV": "The Fermi level less the substrate's valence edge.", "work_of_separation_J_per_m2": "The energy to part the interface into two relaxed slabs, with the film still strained.", "shortest_distance_across_A": "The shortest distance between an atom of the substrate and one of the film.", "interface_dipole_eV": "How far joining raises the film's levels against the substrate's, from where a common vacuum level puts them.", "standard_errors": "Rough allowances for tied endings, a field in a slab, charge in r²SCAN's bands or a semimetal's gap on the k-mesh. They aren't statistical, and leave out the method's own error."}, "search": ["the learned potential PET-MAD, with D3's dispersion, relaxed 32 placings, and has a work of separation of 2.22 J/m² for this one", "Lu₂Ti₂O₇ ends, before relaxing and in one cell of its face, in LuTiO₂, O₂ at 0.6 Å, Lu₂Ti₂O₆ at 2.0 Å (the cut goes through a plane of Lu₂Ti₂O₄, and leaves it partly filled, with LuTiO₂)", "DyH₂ ends, before relaxing and in one cell of its face, in DyH₂, DyH₂ at 1.8 Å", "the potential has no spin, and was given Y in place of Dy"], "other_endings": [], "bonding": "shortest distance across 1.95 Å (H–Ti, the film's atom first); contacts within 1.17 times their covalent radii and 0.7 Å of both atoms' shortest: H–Ti 2.9 per nm² at 1.95–2.00 Å, Dy–O 5.7 per nm² at 2.15–2.25 Å, H–Lu 2.9 per nm² at 2.21–2.29 Å", "structure": {"cell_A": [[7.027, 0.0, 0.0], [0.0, 9.937, 0.0], [0.0, 0.0, 48.0]], "symbols": "O O Lu Ti O O Lu Lu Ti Ti O O O O O O O O O O Lu Lu Ti Ti O O O O Lu Lu Ti Ti O O O O O O O O O O Lu Lu Ti Ti O O O O Lu Lu Ti Ti O O O O O O O O O O Lu Lu Ti Ti O O O O Lu Lu Ti Ti O O O O O O O O O O Lu Lu Ti Ti O O O O Lu Lu Ti Ti O O O O O O O O O O Lu Lu Ti Ti O O O O Lu Lu Ti Ti O O O O O O O O Lu Ti O O Dy H H Dy H H Dy H H Dy H H Dy H H Dy H H Dy H H Dy H H Dy H H Dy H H Dy H H Dy H H Dy H H Dy H H Dy H H Dy H H Dy H H Dy H H Dy H H Dy H H Dy H H Dy H H Dy H H Dy H H Dy H H Dy H H Dy H H Dy H H", "substrate_atoms": 132, "positions_from_the_learned_potential_A": [[1.92, 7.41, 6.68], [5.1, 7.41, 6.68], [7.02, 8.84, 7.01], [3.51, 8.39, 6.97], [4.9, 9.9, 7.15], [2.13, 9.89, 7.15], [5.26, 6.29, 8.65], [1.76, 6.29, 8.65], [5.19, 1.1, 8.59], [1.84, 1.09, 8.59], [7.02, 7.7, 8.72], [3.51, 5.11, 8.61], [3.51, 1.99, 8.48], [0.0, 0.98, 8.11], [3.51, 7.9, 8.7], [7.02, 4.83, 8.5], [5.1, 9.93, 10.04], [5.56, 2.56, 9.93], [1.47, 2.56, 9.92], [1.92, 9.93, 10.04], [3.51, 3.63, 10.08], [0.0, 8.56, 10.63], [3.51, 8.68, 10.52], [7.03, 3.84, 10.05], [2.08, 7.5, 10.76], [1.42, 5.02, 10.69], [5.6, 5.02, 10.68], [4.95, 7.5, 10.76], [1.7, 1.4, 12.13], [5.33, 1.4, 12.12], [1.77, 6.14, 12.17], [5.27, 6.14, 12.17], [3.51, 2.57, 12.07], [7.02, 0.06, 12.19], [0.0, 7.04, 12.19], [3.51, 5.46, 12.2], [7.03, 2.93, 12.12], [3.51, 9.61, 12.11], [1.47, 4.97, 13.63], [2.05, 7.45, 13.63], [4.98, 7.45, 13.63], [5.56, 4.97, 13.63], [0.0, 8.69, 13.92], [3.51, 3.73, 13.92], [0.0, 3.73, 13.92], [3.51, 8.69, 13.92], [5.56, 2.48, 14.21], [4.98, 0.0, 14.21], [2.05, 0.0, 14.21], [1.47, 2.48, 14.21], [5.27, 6.21, 15.67], [1.76, 6.21, 15.67], [5.27, 1.24, 15.67], [1.76, 1.24, 15.67], [0.0, 7.45, 15.67], [3.51, 4.97, 15.67], [3.51, 2.08, 15.67], [0.0, 0.41, 15.67], [3.51, 7.86, 15.67], [0.0, 4.56, 15.67], [4.98, 0.0, 17.14], [5.56, 2.48, 17.14], [1.47, 2.48, 17.14], [2.05, 0.0, 17.14], [3.51, 3.73, 17.43], [0.0, 8.69, 17.43], [3.51, 8.69, 17.43], [0.0, 3.73, 17.43], [2.05, 7.45, 17.72], [1.47, 4.97, 17.72], [5.56, 4.97, 17.72], [4.98, 7.45, 17.72], [1.76, 1.24, 19.19], [5.27, 1.24, 19.19], [1.76, 6.21, 19.19], [5.27, 6.21, 19.19], [3.51, 2.48, 19.19], [0.0, 0.0, 19.19], [0.0, 7.04, 19.19], [3.51, 5.38, 19.19], [0.0, 2.89, 19.19], [3.51, 9.53, 19.19], [1.47, 4.97, 20.65], [2.05, 7.45, 20.65], [4.98, 7.45, 20.65], [5.56, 4.97, 20.65], [0.0, 8.69, 20.94], [3.51, 3.73, 20.94], [0.0, 3.73, 20.94], [3.51, 8.69, 20.94], [5.56, 2.48, 21.23], [4.98, 0.0, 21.23], [2.05, 0.0, 21.23], [1.47, 2.48, 21.23], [5.24, 6.3, 22.59], [1.78, 6.3, 22.59], [5.29, 1.19, 22.64], [1.74, 1.19, 22.64], [7.03, 7.53, 22.83], [3.51, 5.02, 22.64], [3.52, 2.07, 22.7], [0.0, 0.51, 22.66], [3.51, 7.87, 22.81], [7.03, 4.66, 22.78], [4.98, 0.02, 24.17], [5.61, 2.54, 24.14], [1.41, 2.53, 24.14], [2.04, 0.01, 24.17], [3.52, 3.63, 24.23], [0.01, 8.6, 24.81], [3.51, 8.88, 24.76], [7.03, 3.73, 24.4], [2.07, 7.58, 25.16], [1.66, 4.98, 24.81], [5.37, 4.98, 24.81], [4.96, 7.58, 25.16], [1.76, 1.35, 26.07], [5.26, 1.35, 26.07], [1.73, 6.1, 26.22], [5.3, 6.1, 26.22], [3.51, 2.76, 26.12], [7.03, 0.18, 26.26], [0.0, 6.84, 26.44], [3.52, 5.89, 26.88], [0.0, 3.15, 26.29], [3.51, 9.89, 26.33], [1.43, 4.97, 27.95], [5.6, 4.98, 27.95], [3.52, 3.77, 27.96], [0.0, 3.57, 28.08], [5.34, 2.31, 28.11], [1.69, 2.3, 28.11], [1.77, 6.13, 41.01], [3.53, 4.88, 41.32], [3.52, 2.42, 41.32], [3.52, 3.65, 39.32], [1.76, 2.37, 39.29], [1.76, 4.93, 39.29], [1.76, 6.14, 37.4], [3.52, 4.84, 37.43], [3.52, 2.46, 37.43], [3.52, 3.65, 35.55], [1.76, 2.38, 35.56], [1.76, 4.93, 35.55], [1.76, 6.15, 33.69], [3.52, 4.87, 33.7], [3.52, 2.45, 33.69], [3.52, 3.67, 31.85], [1.76, 2.38, 31.81], [1.76, 4.96, 31.78], [1.74, 6.08, 29.92], [3.52, 4.82, 29.9], [3.52, 2.54, 29.99], [1.77, 1.17, 41.01], [3.53, 9.85, 41.32], [3.52, 7.39, 41.32], [3.52, 8.62, 39.32], [1.76, 7.34, 39.29], [1.76, 9.9, 39.29], [1.76, 1.17, 37.4], [3.52, 9.81, 37.43], [3.52, 7.43, 37.43], [3.52, 8.62, 35.55], [1.76, 7.34, 35.56], [1.76, 9.9, 35.55], [1.76, 1.16, 33.7], [3.52, 9.81, 33.66], [3.52, 7.43, 33.66], [3.52, 8.61, 31.76], [1.76, 7.33, 31.77], [1.76, 9.88, 31.82], [1.76, 1.23, 29.97], [3.52, 9.89, 29.93], [3.52, 7.36, 29.88], [5.28, 6.13, 41.01], [0.01, 4.88, 41.32], [0.01, 2.42, 41.32], [0.01, 3.65, 39.32], [5.28, 2.37, 39.29], [5.27, 4.93, 39.29], [5.27, 6.14, 37.4], [0.0, 4.84, 37.43], [0.0, 2.46, 37.43], [0.0, 3.65, 35.55], [5.28, 2.38, 35.56], [5.27, 4.93, 35.55], [5.27, 6.15, 33.69], [0.0, 4.88, 33.71], [0.0, 2.44, 33.71], [0.0, 3.67, 31.87], [5.28, 2.38, 31.81], [5.27, 4.96, 31.78], [5.3, 6.08, 29.92], [0.01, 4.76, 30.02], [0.0, 2.6, 29.92], [5.28, 1.17, 41.01], [0.01, 9.85, 41.32], [0.01, 7.39, 41.32], [0.01, 8.62, 39.32], [5.28, 7.34, 39.29], [5.27, 9.9, 39.29], [5.27, 1.17, 37.4], [0.0, 9.81, 37.43], [0.0, 7.43, 37.43], [0.0, 8.62, 35.55], [5.28, 7.34, 35.56], [5.27, 9.9, 35.55], [5.27, 1.16, 33.7], [0.0, 9.81, 33.67], [0.0, 7.43, 33.67], [0.01, 8.61, 31.77], [5.28, 7.33, 31.77], [5.27, 9.88, 31.82], [5.28, 1.23, 29.98], [0.0, 9.88, 29.94], [0.0, 7.38, 29.88]], "relaxed_positions_A": [[1.92, 7.41, 6.68], [5.1, 7.41, 6.68], [7.02, 8.84, 7.01], [3.51, 8.39, 6.97], [4.9, 9.9, 7.15], [2.13, 9.89, 7.15], [5.26, 6.29, 8.65], [1.76, 6.29, 8.65], [5.19, 1.1, 8.59], [1.84, 1.09, 8.59], [7.02, 7.7, 8.72], [3.51, 5.11, 8.61], [3.51, 1.99, 8.48], [0.0, 0.98, 8.11], [3.51, 7.9, 8.7], [7.02, 4.83, 8.5], [5.1, 9.93, 10.04], [5.56, 2.56, 9.93], [1.47, 2.56, 9.92], [1.92, 9.93, 10.04], [3.51, 3.63, 10.08], [0.0, 8.56, 10.63], [3.51, 8.68, 10.52], [7.03, 3.84, 10.05], [2.08, 7.5, 10.76], [1.42, 5.02, 10.69], [5.6, 5.02, 10.68], [4.95, 7.5, 10.76], [1.7, 1.4, 12.13], [5.33, 1.4, 12.12], [1.77, 6.14, 12.17], [5.27, 6.14, 12.17], [3.51, 2.57, 12.07], [7.02, 0.06, 12.19], [0.0, 7.04, 12.19], [3.51, 5.46, 12.2], [7.03, 2.93, 12.12], [3.51, 9.61, 12.11], [1.47, 4.97, 13.63], [2.05, 7.45, 13.63], [4.98, 7.45, 13.63], [5.56, 4.97, 13.63], [0.0, 8.69, 13.92], [3.51, 3.73, 13.92], [0.0, 3.73, 13.92], [3.51, 8.69, 13.92], [5.56, 2.48, 14.21], [4.98, 0.0, 14.21], [2.05, 0.0, 14.21], [1.47, 2.48, 14.21], [5.27, 6.21, 15.67], [1.76, 6.21, 15.67], [5.27, 1.24, 15.67], [1.76, 1.24, 15.67], [0.0, 7.45, 15.67], [3.51, 4.97, 15.67], [3.51, 2.08, 15.67], [0.0, 0.41, 15.67], [3.51, 7.86, 15.67], [0.0, 4.56, 15.67], [4.98, 0.0, 17.14], [5.56, 2.48, 17.14], [1.47, 2.48, 17.14], [2.05, 0.0, 17.14], [3.51, 3.73, 17.43], [0.0, 8.69, 17.43], [3.51, 8.69, 17.43], [0.0, 3.73, 17.43], [2.05, 7.45, 17.72], [1.47, 4.97, 17.72], [5.56, 4.97, 17.72], [4.98, 7.45, 17.72], [1.76, 1.24, 19.19], [5.27, 1.24, 19.19], [1.76, 6.21, 19.19], [5.27, 6.21, 19.19], [3.51, 2.48, 19.19], [0.0, 0.0, 19.19], [0.0, 7.04, 19.19], [3.51, 5.38, 19.19], [0.0, 2.89, 19.19], [3.51, 9.53, 19.19], [1.47, 4.97, 20.65], [2.05, 7.45, 20.65], [4.98, 7.45, 20.65], [5.56, 4.97, 20.65], [0.0, 8.69, 20.94], [3.51, 3.73, 20.94], [0.0, 3.73, 20.94], [3.51, 8.69, 20.94], [5.56, 2.48, 21.23], [4.98, 0.0, 21.23], [2.05, 0.0, 21.23], [1.47, 2.48, 21.23], [5.25, 6.29, 22.58], [1.78, 6.28, 22.58], [5.29, 1.19, 22.66], [1.74, 1.19, 22.66], [7.03, 7.54, 22.81], [3.51, 5.03, 22.58], [3.51, 2.11, 22.67], [0.0, 0.51, 22.62], [3.51, 7.83, 22.77], [7.03, 4.68, 22.74], [4.96, 0.03, 24.14], [5.6, 2.54, 24.1], [1.43, 2.54, 24.1], [2.06, 0.03, 24.14], [3.51, 3.65, 24.19], [0.0, 8.57, 24.82], [3.51, 8.89, 24.81], [7.03, 3.74, 24.43], [2.06, 7.63, 25.17], [1.69, 5.03, 24.7], [5.34, 5.03, 24.7], [4.97, 7.63, 25.17], [1.75, 1.41, 26.02], [5.28, 1.41, 26.02], [1.73, 6.08, 26.17], [5.3, 6.08, 26.17], [3.51, 2.78, 26.06], [7.03, 0.23, 26.14], [0.0, 6.83, 26.36], [3.51, 5.84, 26.76], [0.0, 3.21, 26.22], [3.51, 9.96, 26.31], [1.46, 5.0, 27.87], [5.57, 5.0, 27.87], [3.51, 3.74, 27.91], [0.0, 3.59, 28.19], [5.34, 2.28, 28.02], [1.68, 2.28, 28.02], [1.77, 6.13, 40.9], [3.52, 4.88, 41.21], [3.52, 2.42, 41.21], [3.52, 3.65, 39.21], [1.76, 2.37, 39.18], [1.76, 4.93, 39.18], [1.76, 6.13, 37.29], [3.52, 4.84, 37.32], [3.51, 2.46, 37.32], [3.51, 3.65, 35.44], [1.76, 2.38, 35.45], [1.76, 4.93, 35.44], [1.76, 6.16, 33.57], [3.52, 4.86, 33.6], [3.52, 2.46, 33.59], [3.52, 3.67, 31.76], [1.76, 2.38, 31.75], [1.76, 4.95, 31.7], [1.72, 6.04, 29.85], [3.51, 4.83, 29.83], [3.51, 2.56, 29.87], [1.77, 1.16, 40.9], [3.52, 9.85, 41.21], [3.52, 7.39, 41.21], [3.52, 8.62, 39.21], [1.76, 7.34, 39.18], [1.76, 9.9, 39.18], [1.76, 1.17, 37.29], [3.52, 9.81, 37.32], [3.51, 7.43, 37.32], [3.51, 8.62, 35.44], [1.76, 7.34, 35.45], [1.76, 9.9, 35.44], [1.76, 1.15, 33.57], [3.52, 9.8, 33.57], [3.52, 7.44, 33.57], [3.52, 8.61, 31.68], [1.76, 7.34, 31.67], [1.76, 9.87, 31.71], [1.76, 1.26, 29.91], [3.51, 9.89, 29.84], [3.51, 7.34, 29.8], [5.28, 6.13, 40.9], [0.01, 4.88, 41.21], [0.01, 2.42, 41.21], [0.0, 3.65, 39.21], [5.27, 2.37, 39.18], [5.27, 4.93, 39.18], [5.27, 6.13, 37.29], [0.0, 4.84, 37.32], [0.0, 2.46, 37.32], [0.0, 3.65, 35.44], [5.27, 2.38, 35.45], [5.27, 4.93, 35.44], [5.27, 6.16, 33.57], [0.0, 4.86, 33.6], [0.0, 2.45, 33.6], [0.0, 3.66, 31.74], [5.27, 2.38, 31.74], [5.27, 4.95, 31.7], [5.31, 6.04, 29.85], [0.0, 4.69, 29.86], [0.0, 2.58, 29.86], [5.28, 1.16, 40.9], [0.01, 9.85, 41.21], [0.01, 7.39, 41.21], [0.0, 8.62, 39.21], [5.27, 7.34, 39.18], [5.27, 9.9, 39.18], [5.27, 1.17, 37.29], [0.0, 9.81, 37.32], [0.0, 7.43, 37.32], [0.0, 8.62, 35.44], [5.27, 7.34, 35.45], [5.27, 9.9, 35.44], [5.27, 1.15, 33.57], [0.0, 9.8, 33.58], [0.0, 7.44, 33.57], [0.0, 8.61, 31.68], [5.27, 7.34, 31.67], [5.27, 9.87, 31.71], [5.27, 1.26, 29.91], [0.0, 9.88, 29.82], [0.0, 7.39, 29.78]], "largest_force_eV_per_A": 0.079}, "notes_on_the_results": {"warnings": ["Lu₂Ti₂O₇'s bare levels, and so the dipole, are those of its partly filled plane, and may be far from a real surface's. So may the line-up, where the crystals hardly bond.", "The Fermi level has reached r²SCAN's own conduction band, whose carriers hold it back, so the barriers are less sure. The edges are read just behind the relaxed atoms."]}, "run_times": ["structure search with the learned potential PET-MAD and D3 (216 atoms): 642 s on 16 vCPUs (AMD EPYC).", "r²SCAN+rVV10 potentials and edges of a bulk crystal in our DFT code (22 atoms): 30 s on 16 vCPUs (AMD EPYC).", "HSE06 band edges of a bulk crystal in our DFT code (22 atoms): 35 s on 60 vCPUs (AMD EPYC).", "r²SCAN+rVV10 relaxation of a slab in our DFT code, 4 runs (132 to 216 atoms): 602 to 4,166 s each on 16 vCPUs (Intel Xeon).", "r²SCAN+rVV10 single point of a slab in our DFT code (216 atoms): 1,364 s on 60 vCPUs (AMD EPYC).", "r²SCAN+rVV10 single point of a slab in our DFT code (132 atoms): 1,020 s on 16 vCPUs (Intel Xeon).", "r²SCAN+rVV10 relaxation of a slab in our DFT code (84 atoms): 65 s on 16 vCPUs (Intel Xeon).", "r²SCAN+rVV10 single point of a slab in our DFT code (84 atoms): 105 s on 16 vCPUs (Intel Xeon)."]}